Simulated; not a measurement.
{"material": "P-4m2 InGaAs₂(100) [zincblende (110)] on R-3m RbLuS₂(10-14)", "family": "junctions of semiconductors and insulators", "design": {"substrate": "RbLuS2", "film": "InGaAs2", "fit": 1}, "method": "One abrupt interface between two stoichiometric slabs in vacuum, at 0 K, with the film strained to the substrate. Indices are on the axes of each space group's standard setting. Each crystal was relaxed beforehand in r²SCAN+rVV10 in VASP. The learned potential PET-MAD ranked its faces and endings, and with D3 chose the arrangement, and but for magnetic metals and some other magnets set the film's thinning and inner displacements and each slab's far face, which DFT holds as they are. r²SCAN+rVV10 in our DFT code (PAW, 480 eV, dipole correction) relaxed up to 6 Å on each side of the interface, and the same atoms of each slab alone, for up to three pairs of endings. The values are those of the pair with the highest work of separation less the cost of its two cuts, which is the potential's less what the bare slabs gain in DFT. Band edges are those of the unstrained bulk crystals in HSE06, plus any spin–orbit shift from r²SCAN in VASP, lined up by the atoms' potentials in each slab's middle, and followed to the interface along any field there.", "check_against_measurements": {"summary": "The valence offsets were compared with published measurements on 103 pairs, whatever face was measured, and the conduction offsets on 40, many of them derived from measured gaps. They were 0.91 and 0.93 eV off (root mean square). Half of the valence offsets were within 0.38 eV, but 19 missed by over 1 eV, and the worst by 3.9 eV. Sorted afterwards, those with a face that is said to be made neutral by a partly filled plane, or with a warning of a field, did no better than predicting no change, and those with a gap of over 6 eV were about 1.2 eV off. The work and the dipole are unchecked. About a fifth of the library was added after this comparison: most of its magnets, ordered alloys and semimetals, every crystal of over 24 atoms, and those with Pr, Nd or a noble gas.", "properties": {"valence offset": {"bar": "missed, with a mean error in a change of 0.92 eV, against a bar of 0.35 and 1.76 for predicting no change", "least_change_taken_as_resolved": "0.95 eV"}, "conduction offset": {"bar": "missed, with a mean error in a change of 0.70 eV, against a bar of 0.35 and 1.42 for predicting no change", "least_change_taken_as_resolved": "0.95 eV"}}}, "known_limit": "Where our DFT code holds a lanthanide's 4f shell in the core, it uses pslibrary's PAW files with an added f projector. That projector was set by agreement with VASP, so a repeat in VASP isn't wholly independent.", "warnings": ["Under this face, InGaAs₂'s ordered cell has planes with unlike shares of In and Ga, where a random alloy's are alike. So its bare levels and the values belong to this ordering and ending, and needn't be the alloy's.", "The 4f electrons of Lu are held in the core, as for a trivalent atom, by pslibrary's PAW files with an added f projector that was set by agreement with VASP.", "InGaAs₂ is a small ordered cell, which stands for a crystal whose mixed atoms are usually disordered. Its gap and band edges may differ from a random one's by a few tenths of an eV.", "Nothing tests how far the two crystals would react in time, or whether this interface could be grown. Other faces, endings or oxygen contents can give very different values."], "substrate": {"formula": "RbLuS2", "space_group": "R-3m", "lattice_lengths_A": [3.949, 3.949, 22.801], "face": "(10-14)", "cells_in_the_ending": 1, "outer_planes_before_relaxing": "RbLuS, S at 0.5 Å, RbLuS at 3.1 Å", "on_the_relaxed_bare_face": "each element's outermost atom lies at a depth of 0.0 Å for Rb, 0.1 Å for S and 0.5 Å for Lu", "hse06_gap_eV": 3.23, "r2scan_rvv10_gap_without_spin_orbit_coupling_eV": 2.69, "spin_orbit_coupling_included": true, "bare_ionisation_energy_eV": 5.08, "bare_electron_affinity_eV": 1.85}, "film": {"formula": "InGaAs2", "space_group": "P-4m2", "lattice_lengths_A": [4.129, 4.129, 5.929], "face": "(100)", "cells_in_the_ending": 1, "outer_planes_before_relaxing": "InAs, GaAs at 2.1 Å", "on_the_relaxed_bare_face": "each element's outermost atom lies at a depth of 0.0 Å for As, 0.7 Å for In and 2.2 Å for Ga", "note": "The lattice lengths are the unstrained crystal's, and the bare levels the strained film's.", "hse06_gap_eV": 0.56, "r2scan_rvv10_gap_without_spin_orbit_coupling_eV": 0.33, "spin_orbit_coupling_included": true, "bare_ionisation_energy_eV": 4.88, "bare_electron_affinity_eV": 4.32}, "fit": "3 cells of InGaAs₂(100) on 2 of RbLuS₂(10-14), with [010] along [1-210], in 70.0 Å² and 128 atoms; the film is strained by −0.3% and −4.4% in the plane and +1.3% along its normal", "values": {"valence_offset_eV": 1.42, "conduction_offset_eV": -1.25, "work_of_separation_J_per_m2": 0.54, "shortest_distance_across_A": 2.63, "interface_dipole_eV": 1.21, "alignment": "straddling (type I), with the lower conduction edge in InGaAs₂ and the higher valence edge in InGaAs₂"}, "standard_errors": {}, "definitions": {"valence_offset_eV": "The film's valence edge less the substrate's.", "conduction_offset_eV": "The film's conduction edge less the substrate's.", "work_of_separation_J_per_m2": "The energy to part the interface into two relaxed slabs, with the film still strained.", "shortest_distance_across_A": "The shortest distance between an atom of the substrate and one of the film.", "interface_dipole_eV": "How far joining raises the film's levels against the substrate's, from where a common vacuum level puts them."}, "search": ["the learned potential PET-MAD, with D3's dispersion, relaxed 32 placings of 2 pairs of endings, and has a work of separation of 0.51 J/m² for this one", "RbLuS₂ ends, before relaxing and in one cell of its face, in RbLuS, S at 0.5 Å, RbLuS at 3.1 Å", "InGaAs₂ ends, before relaxing and in one cell of its face, in InAs, GaAs at 2.1 Å", "InGaAs₂'s indices are on its ordered cell's axes, and its (100) is the (110) face of its parent zincblende"], "other_endings": ["in the same DFT with InGaAs₂ ending in GaAs, InAs at 2.1 Å, which ranks 0.12 J/m² behind: valence offset +1.02 eV, conduction offset −1.66 eV, dipole +1.05 eV and work of separation 0.42 J/m², with a bare ionisation energy of 5.12 eV for InGaAs₂ and Ga–S nearest across (its joined cell's furthest atom, of S, moved 0.83 Å)"], "bonding": "shortest distance across 2.63 Å (In–S, the film's atom first); contacts within 1.17 times their covalent radii and 0.7 Å of both atoms' shortest: In–S 2.9 per nm² at 2.63–2.71 Å, As–Lu 2.9 per nm² at 2.99–3.05 Å, As–Rb 2.9 per nm² at 3.10–3.47 Å", "structure": {"cell_A": [[3.949, 0.0, 0.0], [0.0, 17.726, 0.0], [0.0, 0.0, 57.6]], "symbols": "S Rb Lu S S Rb Lu S S Rb Lu S S Rb Lu S S Rb Lu S S Rb Lu S S Rb Lu S S Rb Lu S S Rb Lu S S Rb Lu S S Rb Lu S S Rb Lu S S Rb Lu S S Rb Lu S Ga As In As Ga As In As Ga As In As Ga As In As Ga As In As Ga As In As Ga As In As Ga As In As Ga As In As Ga As In As Ga As In As Ga As In As Ga As In As Ga As In As Ga As In As Ga As In As Ga As In As Ga As In As", "substrate_atoms": 56, "positions_from_the_learned_potential_A": [[1.98, 0.9, 6.81], [0.01, 7.06, 6.75], [0.0, 2.58, 7.28], [1.98, 4.45, 7.25], [0.0, 2.66, 9.85], [1.98, 0.02, 9.94], [1.97, 4.53, 9.95], [0.0, 6.33, 10.17], [1.97, 4.44, 12.67], [3.95, 1.83, 12.9], [3.95, 6.26, 12.9], [1.97, 8.08, 13.14], [3.95, 6.19, 15.6], [1.97, 3.59, 15.83], [1.97, 8.02, 15.83], [0.0, 0.98, 16.07], [1.97, 7.95, 18.53], [3.95, 5.34, 18.77], [3.95, 0.91, 18.77], [1.97, 2.74, 19.0], [3.95, 0.83, 21.43], [1.97, 7.05, 21.78], [1.97, 2.62, 21.65], [3.95, 4.5, 21.96], [1.98, 2.36, 24.22], [0.0, 0.11, 25.17], [0.0, 4.08, 24.6], [1.97, 5.8, 25.26], [1.98, 9.76, 6.81], [0.01, 15.93, 6.75], [0.0, 11.44, 7.28], [1.98, 13.32, 7.25], [0.0, 11.52, 9.85], [1.98, 8.88, 9.94], [1.97, 13.39, 9.95], [0.0, 15.2, 10.17], [1.97, 13.3, 12.67], [3.95, 10.69, 12.9], [3.95, 15.12, 12.9], [1.97, 16.94, 13.14], [3.95, 15.06, 15.6], [1.97, 12.45, 15.83], [1.97, 16.88, 15.83], [0.0, 9.84, 16.07], [1.97, 16.82, 18.53], [3.95, 14.21, 18.77], [3.95, 9.78, 18.77], [1.97, 11.6, 19.0], [3.95, 9.71, 21.48], [1.98, 16.05, 21.73], [1.97, 11.55, 21.74], [3.95, 13.38, 21.96], [1.97, 11.55, 24.49], [3.94, 8.82, 24.53], [0.0, 13.38, 24.65], [1.97, 15.28, 24.83], [0.0, 6.82, 50.04], [1.98, 5.69, 50.85], [1.98, 4.31, 48.58], [0.01, 8.55, 48.35], [0.01, 7.19, 46.3], [1.98, 5.78, 46.38], [1.98, 4.27, 44.24], [0.0, 8.53, 44.25], [0.0, 7.22, 42.15], [1.98, 5.81, 42.15], [1.98, 4.27, 40.06], [0.0, 8.53, 40.06], [0.0, 7.22, 37.97], [1.98, 5.81, 37.97], [1.98, 4.27, 35.88], [0.0, 8.53, 35.88], [0.0, 7.22, 33.79], [1.98, 5.81, 33.79], [1.98, 4.22, 31.69], [0.01, 8.53, 31.79], [0.0, 7.25, 29.73], [1.98, 5.88, 29.68], [1.98, 4.47, 27.54], [0.0, 8.4, 27.59], [0.0, 12.73, 50.04], [1.98, 11.6, 50.85], [1.98, 10.22, 48.58], [0.01, 14.46, 48.35], [0.01, 13.1, 46.3], [1.98, 11.68, 46.38], [1.98, 10.18, 44.24], [0.0, 14.44, 44.25], [0.0, 13.13, 42.15], [1.98, 11.72, 42.15], [1.98, 10.18, 40.06], [0.0, 14.44, 40.06], [0.0, 13.13, 37.97], [1.98, 11.72, 37.97], [1.98, 10.18, 35.88], [0.0, 14.44, 35.88], [0.0, 13.13, 33.79], [1.98, 11.72, 33.79], [1.98, 10.13, 31.8], [0.0, 14.55, 31.75], [0.01, 13.12, 29.81], [1.98, 11.74, 29.81], [1.98, 9.91, 28.08], [0.01, 13.92, 27.55], [0.0, 0.91, 50.04], [1.98, 17.51, 50.85], [1.98, 16.12, 48.58], [0.01, 2.64, 48.35], [0.01, 1.29, 46.3], [1.98, 17.59, 46.38], [1.98, 16.09, 44.24], [0.0, 2.62, 44.25], [0.0, 1.31, 42.15], [1.98, 17.63, 42.15], [1.98, 16.09, 40.06], [0.0, 2.62, 40.06], [0.0, 1.31, 37.97], [1.98, 17.63, 37.97], [1.98, 16.09, 35.88], [0.0, 2.62, 35.88], [0.0, 1.31, 33.79], [1.98, 17.63, 33.79], [1.98, 16.24, 31.55], [0.01, 2.54, 31.61], [0.0, 1.38, 29.35], [1.98, 17.61, 29.24], [1.98, 15.51, 27.5], [0.01, 2.81, 27.33]], "relaxed_positions_A": [[1.98, 0.9, 6.81], [0.01, 7.06, 6.75], [0.0, 2.58, 7.28], [1.98, 4.45, 7.25], [0.0, 2.66, 9.85], [1.98, 0.02, 9.94], [1.97, 4.53, 9.95], [0.0, 6.33, 10.17], [1.97, 4.44, 12.67], [3.95, 1.83, 12.9], [3.95, 6.26, 12.9], [1.97, 8.08, 13.14], [3.95, 6.19, 15.6], [1.97, 3.59, 15.83], [1.97, 8.02, 15.83], [0.0, 0.98, 16.07], [1.97, 7.95, 18.53], [3.95, 5.34, 18.77], [3.95, 0.91, 18.77], [1.97, 2.74, 19.0], [3.95, 0.83, 21.42], [1.97, 7.06, 21.77], [1.97, 2.61, 21.64], [3.95, 4.49, 21.96], [1.98, 2.38, 24.21], [0.0, 0.11, 25.13], [0.0, 4.09, 24.57], [1.98, 5.8, 25.27], [1.98, 9.76, 6.81], [0.01, 15.93, 6.75], [0.0, 11.44, 7.28], [1.98, 13.32, 7.25], [0.0, 11.52, 9.85], [1.98, 8.88, 9.94], [1.97, 13.39, 9.95], [0.0, 15.2, 10.17], [1.97, 13.3, 12.67], [3.95, 10.69, 12.9], [3.95, 15.12, 12.9], [1.97, 16.94, 13.14], [3.95, 15.06, 15.6], [1.97, 12.45, 15.83], [1.97, 16.88, 15.83], [0.0, 9.84, 16.07], [1.97, 16.82, 18.53], [3.95, 14.21, 18.77], [3.95, 9.78, 18.77], [1.97, 11.6, 19.0], [3.95, 9.72, 21.48], [1.97, 16.05, 21.73], [1.97, 11.55, 21.73], [3.95, 13.37, 21.97], [1.97, 11.55, 24.49], [3.94, 8.82, 24.54], [0.0, 13.37, 24.63], [1.98, 15.25, 24.83], [0.0, 6.82, 50.06], [1.98, 5.7, 50.87], [1.98, 4.31, 48.61], [0.01, 8.55, 48.37], [0.01, 7.2, 46.32], [1.98, 5.78, 46.4], [1.98, 4.28, 44.27], [0.0, 8.53, 44.27], [0.0, 7.22, 42.18], [1.98, 5.81, 42.18], [1.98, 4.28, 40.08], [0.0, 8.53, 40.09], [0.0, 7.22, 37.99], [1.98, 5.81, 37.99], [1.98, 4.28, 35.9], [0.0, 8.53, 35.9], [0.0, 7.22, 33.81], [1.98, 5.81, 33.81], [1.98, 4.22, 31.71], [0.0, 8.53, 31.81], [0.0, 7.26, 29.75], [1.98, 5.87, 29.69], [1.98, 4.45, 27.53], [0.0, 8.4, 27.6], [0.0, 12.73, 50.06], [1.98, 11.6, 50.87], [1.98, 10.22, 48.61], [0.01, 14.46, 48.37], [0.01, 13.11, 46.32], [1.98, 11.69, 46.4], [1.98, 10.18, 44.27], [0.0, 14.44, 44.27], [0.0, 13.13, 42.18], [1.98, 11.72, 42.18], [1.98, 10.18, 40.08], [0.0, 14.44, 40.09], [0.0, 13.13, 37.99], [1.98, 11.72, 37.99], [1.98, 10.18, 35.9], [0.0, 14.44, 35.9], [0.0, 13.13, 33.81], [1.98, 11.72, 33.81], [1.98, 10.13, 31.81], [0.0, 14.56, 31.78], [0.0, 13.13, 29.83], [1.98, 11.75, 29.82], [1.98, 9.93, 28.06], [0.0, 13.91, 27.58], [0.0, 0.91, 50.06], [1.98, 17.51, 50.87], [1.98, 16.13, 48.61], [0.01, 2.64, 48.37], [0.01, 1.29, 46.32], [1.98, 17.6, 46.4], [1.98, 16.09, 44.27], [0.0, 2.63, 44.27], [0.0, 1.31, 42.18], [1.98, 17.63, 42.18], [1.98, 16.09, 40.08], [0.0, 2.63, 40.09], [0.0, 1.31, 37.99], [1.98, 17.63, 37.99], [1.98, 16.09, 35.9], [0.0, 2.63, 35.9], [0.0, 1.31, 33.81], [1.98, 17.63, 33.81], [1.98, 16.24, 31.56], [0.0, 2.53, 31.64], [0.0, 1.4, 29.37], [1.98, 17.62, 29.25], [1.98, 15.52, 27.52], [0.0, 2.79, 27.33]], "largest_force_eV_per_A": 0.034}, "run_times": ["structure search with the learned potential PET-MAD and D3 (128 atoms): 265 s on 16 vCPUs (AMD EPYC).", "r²SCAN+rVV10 potentials and edges of a bulk crystal in our DFT code (4 atoms): 9 s on 16 vCPUs (AMD EPYC).", "HSE06 band edges of a bulk crystal in our DFT code (4 atoms): 22 s on 16 vCPUs (AMD EPYC).", "r²SCAN+rVV10 potentials and edges of a bulk crystal in our DFT code (4 atoms): 6 s on 16 vCPUs (AMD EPYC).", "HSE06 band edges of a bulk crystal in our DFT code (4 atoms): 7 s on 16 vCPUs (AMD EPYC).", "r²SCAN+rVV10 relaxation of a slab in our DFT code, 3 runs (56 to 128 atoms): 242 to 4,111 s each on 16 vCPUs (Intel Xeon).", "r²SCAN+rVV10 single point of a slab in our DFT code, 3 runs (56 to 128 atoms): 142 to 4,458 s each on 16 vCPUs (Intel Xeon).", "r²SCAN+rVV10 relaxation of a slab in our DFT code, 2 runs (72 atoms): 140 to 160 s each on 16 vCPUs (Intel Xeon).", "r²SCAN+rVV10 single point of a slab in our DFT code, 2 runs (72 atoms): 139 to 160 s each on 16 vCPUs (Intel Xeon)."]}